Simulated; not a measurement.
{"series": "Substitutional Ni at the 1/2⟨110⟩ 60° dislocation in fcc elements", "what_changes": "the host", "about": "These values are gathered from the members' own records, and the series may have further members that aren't given here. A pair of members is compared in the methods that have both. The methods disagree on it if two put it in opposite orders, each by more than any stated margin, and it's otherwise too close to tell if one is within that margin. Signs are counted likewise. A percentage is null where the mean size is within the margin. Agreement between methods doesn't show that they're right.", "quantities": [{"quantity": "the binding energy at the best place found, in eV (positive for attraction)", "methods_and_checks": ["Plane-wave PAW DFT, on periodic arrays of dislocations 1 to 4 nm apart. PBEsol relaxed the structures, or RPBE those of Fe, Co and Ni, and the other methods are single points. This kind of calculation narrowly missed its check against measurements. r²SCAN gave 9 of 13 bindings within a factor of 1.5 (median error 18%), while H in Al, N in Fe, O in Ta and Ag in Al were 36 to 70% too weak. Differences between like cases had 13 of 16 signs right, but a median error of 53%, where 50% was allowed. That covers only the hosts Al, Fe, Ni, Cu, Ag, Ta and W."], "members": [{"member": "Al", "PBEsol": 0.35, "RPBE": 0.3}, {"member": "Cu", "PBEsol": 0.04, "r²SCAN": 0.04, "RPBE": 0.04}, {"member": "Rh", "note": "Its record lists doubts."}, {"member": "Pt", "note": "Its record lists doubts.", "PBEsol": 0.12, "r²SCAN": 0.05, "RPBE": 0.07}, {"member": "Au", "PBEsol": 0.13, "r²SCAN": 0.12, "RPBE": 0.1}]}]}